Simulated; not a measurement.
{"series": "Whole layers on monolayer WS₂", "what_changes": "the metal", "about": "These values are gathered from the members' own records, and the series may have further members that aren't given here. A pair of members is compared in the methods that have both. The methods disagree on it if two put it in opposite orders, each by more than any stated margin, and it's otherwise too close to tell if one is within that margin. Signs are counted likewise. A percentage is null where the mean size is within the margin. Agreement between methods doesn't show that they're right.", "quantities": [{"quantity": "layer 1's energy per atom over the bulk metal, in eV", "methods_and_checks": ["Slab DFT in our DFT code, on pseudomorphic layers in the face's smallest cell, whose stacking r²SCAN+rVV10 chose and each method relaxed (VASP's values are single points). A negative first layer wets. This method missed our own mark against measurements. In r²SCAN+rVV10 the first layer's sign gave the observed growth in 29 of 35 pairs, and wrongly said 'wets' in 1 and 'does not wet' in 5, while guessing that metals alone are wetted gets 29. Most of the latter misses are cobalt's. Real growth needn't be in equilibrium, and no nitride or carbide was among those pairs. On twelve of their own faces, metals' layers, which should be zero, were within 0.04 eV of it (about 1% of their cohesive energies). The smallest cell can hold a layer that isn't stable. "], "members": [{"member": "Ag", "r²SCAN+rVV10": 0.99, "PBEsol": 0.98, "rev-vdW-DF2": 0.83}, {"member": "Al", "r²SCAN+rVV10": 1.17, "PBEsol": 1.08, "rev-vdW-DF2": 0.94}, {"member": "Au", "r²SCAN+rVV10": 1.22, "PBEsol": 1.17, "rev-vdW-DF2": 1.01}, {"member": "Hf", "r²SCAN+rVV10": 1.25, "PBEsol": 1.17, "rev-vdW-DF2": 1.23}, {"member": "Ir", "r²SCAN+rVV10": 3.13, "PBEsol": 3.06, "rev-vdW-DF2": 2.95}, {"member": "Mo", "r²SCAN+rVV10": 2.87, "PBEsol": 2.64, "rev-vdW-DF2": 2.76}, {"member": "Nb", "note": "Its own record lists doubts.", "r²SCAN+rVV10": 1.91, "PBEsol": 1.8, "rev-vdW-DF2": 1.9}, {"member": "Os", "r²SCAN+rVV10": 4.04, "PBEsol": 3.98, "rev-vdW-DF2": 3.87}, {"member": "Pb", "note": "Its own record lists doubts.", "r²SCAN+rVV10": 0.54, "PBEsol": 0.57, "rev-vdW-DF2": 0.52}, {"member": "Pt", "note": "Its own record lists doubts.", "r²SCAN+rVV10": 2.04, "PBEsol": 2.03, "rev-vdW-DF2": 1.93}, {"member": "Re", "r²SCAN+rVV10": 4.02, "PBEsol": 3.74, "rev-vdW-DF2": 3.84}, {"member": "Rh", "r²SCAN+rVV10": 2.04, "PBEsol": 1.94, "rev-vdW-DF2": 2.02}, {"member": "Ru", "r²SCAN+rVV10": 2.71, "PBEsol": 2.71, "rev-vdW-DF2": 2.79}, {"member": "Ta", "r²SCAN+rVV10": 2.28, "PBEsol": 2.12, "rev-vdW-DF2": 2.22}, {"member": "V", "note": "Its own record lists doubts.", "r²SCAN+rVV10": 1.78, "PBEsol": 1.74, "rev-vdW-DF2": 1.84}, {"member": "W", "r²SCAN+rVV10": 3.7, "PBEsol": 3.37, "rev-vdW-DF2": 3.48}, {"member": "Zn", "note": "Its own record lists doubts.", "r²SCAN+rVV10": 0.98, "PBEsol": 0.94, "rev-vdW-DF2": 0.66}, {"member": "Zr", "r²SCAN+rVV10": 1.0, "PBEsol": 0.97, "rev-vdW-DF2": 1.03}], "agreement": {"margin": 0.04, "all methods": {"on_each_member's_sign": {"agree": 18, "disagree": 0}, "on_each_pair's_order": {"agree": 143, "disagree": 3, "too_close_to_tell": 7}}, "PBEsol against r²SCAN+rVV10": {"on_each_member's_sign": {"agree": 18, "disagree": 0}, "on_each_pair's_order": {"agree": 146, "disagree": 1, "too_close_to_tell": 6}, "mean_difference": -0.0922, "mean_absolute_difference_as_percent_of_the_mean_size": 4.6, "mean_absolute_difference_in_changes_between_members_as_percent_of_their_mean_size": 8.3}, "rev-vdW-DF2 against r²SCAN+rVV10": {"on_each_member's_sign": {"agree": 18, "disagree": 0}, "on_each_pair's_order": {"agree": 143, "disagree": 1, "too_close_to_tell": 9}, "mean_difference": -0.103, "mean_absolute_difference_as_percent_of_the_mean_size": 5.8, "mean_absolute_difference_in_changes_between_members_as_percent_of_their_mean_size": 10.3}}}, {"quantity": "layer 2's energy per atom over the bulk metal, in eV", "methods_and_checks": ["Slab DFT in our DFT code, on pseudomorphic layers in the face's smallest cell, whose stacking r²SCAN+rVV10 chose and each method relaxed (VASP's values are single points). A negative first layer wets. This method missed our own mark against measurements. In r²SCAN+rVV10 the first layer's sign gave the observed growth in 29 of 35 pairs, and wrongly said 'wets' in 1 and 'does not wet' in 5, while guessing that metals alone are wetted gets 29. Most of the latter misses are cobalt's. Real growth needn't be in equilibrium, and no nitride or carbide was among those pairs. On twelve of their own faces, metals' layers, which should be zero, were within 0.04 eV of it (about 1% of their cohesive energies). The smallest cell can hold a layer that isn't stable. "], "members": [{"member": "Ag", "r²SCAN+rVV10": 0.16, "PBEsol": 0.14, "rev-vdW-DF2": 0.16}, {"member": "Al", "r²SCAN+rVV10": 0.29, "PBEsol": 0.21, "rev-vdW-DF2": 0.21}, {"member": "Au", "r²SCAN+rVV10": 0.15, "PBEsol": 0.12, "rev-vdW-DF2": 0.16}, {"member": "Hf", "r²SCAN+rVV10": -0.2, "PBEsol": -0.24, "rev-vdW-DF2": -0.27}, {"member": "Ir", "r²SCAN+rVV10": 0.74, "PBEsol": 0.73, "rev-vdW-DF2": 0.67}, {"member": "Mo", "r²SCAN+rVV10": -0.2, "PBEsol": -0.06, "rev-vdW-DF2": -0.27}, {"member": "Nb", "note": "Its own record lists doubts.", "r²SCAN+rVV10": -0.06, "PBEsol": -0.02, "rev-vdW-DF2": -0.09}, {"member": "Os", "r²SCAN+rVV10": 0.73, "PBEsol": 0.49, "rev-vdW-DF2": 0.47}, {"member": "Pb", "note": "Its own record lists doubts.", "r²SCAN+rVV10": 0.1, "PBEsol": 0.14, "rev-vdW-DF2": 0.17}, {"member": "Pt", "note": "Its own record lists doubts.", "r²SCAN+rVV10": 0.34, "PBEsol": 0.3, "rev-vdW-DF2": 0.27}, {"member": "Re", "r²SCAN+rVV10": -0.45, "PBEsol": -0.29, "rev-vdW-DF2": -0.5}, {"member": "Rh", "r²SCAN+rVV10": 0.69, "PBEsol": 1.04, "rev-vdW-DF2": 0.79}, {"member": "Ru", "r²SCAN+rVV10": 0.76, "PBEsol": 1.06, "rev-vdW-DF2": 0.84}, {"member": "Ta", "r²SCAN+rVV10": -0.03, "PBEsol": -0.04, "rev-vdW-DF2": -0.11}, {"member": "V", "note": "Its own record lists doubts.", "r²SCAN+rVV10": 0.03, "PBEsol": 0.37, "rev-vdW-DF2": 0.25}, {"member": "W", "r²SCAN+rVV10": -0.29, "PBEsol": -0.17, "rev-vdW-DF2": -0.4}, {"member": "Zn", "note": "Its own record lists doubts.", "r²SCAN+rVV10": 0.27, "PBEsol": 0.23, "rev-vdW-DF2": 0.28}, {"member": "Zr", "r²SCAN+rVV10": -0.16, "PBEsol": -0.2, "rev-vdW-DF2": -0.23}], "agreement": {"margin": 0.04, "all methods": {"on_each_member's_sign": {"agree": 15, "disagree": 0, "too_close_to_tell": 3}, "on_each_pair's_order": {"agree": 127, "disagree": 8, "too_close_to_tell": 18}}, "PBEsol against r²SCAN+rVV10": {"on_each_member's_sign": {"agree": 15, "disagree": 0, "too_close_to_tell": 3}, "on_each_pair's_order": {"agree": 129, "disagree": 8, "too_close_to_tell": 16}, "mean_difference": 0.0522, "mean_absolute_difference_as_percent_of_the_mean_size": 36.1, "mean_absolute_difference_in_changes_between_members_as_percent_of_their_mean_size": 39.3}, "rev-vdW-DF2 against r²SCAN+rVV10": {"on_each_member's_sign": {"agree": 16, "disagree": 0, "too_close_to_tell": 2}, "on_each_pair's_order": {"agree": 132, "disagree": 4, "too_close_to_tell": 17}, "mean_difference": -0.0261, "mean_absolute_difference_as_percent_of_the_mean_size": 25.7, "mean_absolute_difference_in_changes_between_members_as_percent_of_their_mean_size": 25.2}}}]}